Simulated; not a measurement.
{"formula": "CsCaBr3", "space_group": "I4/mcm", "property": "orbital make-up of the electronic states", "method": {"name": "r²SCAN+rVV10, with Löwdin's projections of the states", "program": "our DFT code", "known_error": "In our tests on 61 crystals, our DFT code and VASP agreed within 0.05 eV on a centre and 1 point on a share nine times in ten, but another choice of orbitals often changes a share by 10 to 60% of itself, and typically moves a centre by 0.1 eV, or by 0.3 for an early metal's d and 0.7 for a metal's p."}, "notes": ["Our DFT code projects the states on free atoms' orbitals, made orthogonal by Löwdin's method, and our own script averages over energy, so counts and shares are approximate.", "A shell's centre is the mean energy of the middle 80% of its filled states, over all its element's atoms, and its marks are the means around their 10% and 90% points. Its count includes its share of the bonds, so a formally empty shell has one too.", "Energies are from the valence-band top, and states are counted down to −17 eV. A shell may have gaps between its marks, so its centre is a mean and needn't be a level. Weight in a distant band can pull a mark far out, and the centre too.", "The shares of the highest filled and the lowest empty state are means over any states that are degenerate with them. Those within 0.3 eV can differ, since a flatter band nearby can outweigh that state.", "The rest of the states lies in shells that aren't named, such as most elements' outer s, or in no orbital, as between the atoms. At the lowest empty state it is so large that the named shells are a poor description. Most metals' empty p shells aren't projected on, so their neighbours' counts and shares take in part of that weight.", "The empty d shell of Ca is projected on for the shares, and not for the counts.", "The empty d shell of Cs isn't projected on, so the other atoms' shares take in part of that weight.", "The d shell of Ca is wide enough to take in part of the neighbours' states, so its weight in the filled states can be too high.", "These states are calculated without spin–orbit coupling, which would split Br 4p and Cs 5p.", "The remaining notes are on the crystal's structure and ground state.", "The gap of a halide in r²SCAN+rVV10 is typically 25 to 35% too narrow, by our tests."], "structure": {"cell": {"a": 7.928, "c": 11.439}, "sites": [["Cs", "4b", 0, 0.5, 0.25], ["Ca", "4c", 0, 0, 0], ["Br", "4a", 0, 0, 0.25], ["Br", "8h", 0.2099, 0.7099, 0]], "relaxed_in": "r²SCAN+rVV10", "starting_structure": "a guess, made by putting other elements into another crystal's structure, and relaxing or resizing it with learned potentials"}, "values": {"filled_shells": {"Cs 5p": {"electrons_per_atom": 6.0, "centre_eV": -6.41, "lower_mark_eV": -6.5, "upper_mark_eV": -6.4}, "Br 4p": {"electrons_per_atom": 5.8, "centre_eV": -1.0, "lower_mark_eV": -1.9, "upper_mark_eV": -0.3}}, "shares_within_0.3_eV_of_the_valence_band_top_percent": {"Br 4p": 98, "the rest": 1}, "shares_within_0.3_eV_of_the_conduction_band_bottom_percent": {"Ca 3d": 77, "Br 4p": 1, "the rest": 22}, "shares_of_the_highest_filled_state_percent": {"Br 4p": 99, "the rest": 1}, "shares_of_the_lowest_empty_state_percent": {"the rest": 100}}, "ground_state": {"method": "r²SCAN+rVV10", "program": "our DFT code", "energy_above_hull_meV_per_atom": 0, "magnetic_order": "none"}, "notes_on_the_results": {"notes": ["The highest energy at which Cs 5p holds most of the states is −6.33 eV, and the next band begins 3.50 eV above that."]}, "run_times": {"this_property": ["Our DFT code, r²SCAN+rVV10 single point with density of states, 2 runs (10 atoms, 5×5×5 k-mesh, 10×10×10 k-mesh for the density of states): 21 to 29 s each on 16 vCPUs (Intel Xeon).", "Of these, the runs added for the analysis of the shells (methods run: r²SCAN+rVV10) used 5.6 vCPU-minutes.", "Of these, the runs added for the analysis of the band edges (methods run: r²SCAN+rVV10) used 7.7 vCPU-minutes.", "A calculation may also rest on runs that weren't added for it."]}}